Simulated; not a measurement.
{"series": "The 180° wall on (31-40), an IDB* with a kink every 3½ cells, whose step moves those kinks, in bulk ZnSe that is strained across its polar axis", "what_changes": "the biaxial strain", "about": "These values are gathered from the members' own records, and the series may have further members that aren't given here. A pair of members is compared in the methods that have both. The methods disagree on it if two put it in opposite orders, each by more than any stated margin, and it's otherwise too close to tell if one is within that margin. Signs are counted likewise. A percentage is null where the mean size is within the margin. Agreement between methods doesn't show that they're right.", "quantities": [{"quantity": "the wall's energy, in mJ/m²", "methods_and_checks": ["Plane-wave PAW DFT at 0 K in the DFT code. r²SCAN+rVV10, r²SCAN and PBEsol each have their own structures, and the LDA and HSE06 are single points on the first's, scaled to their own lattices. No directly measured wall energy was found to check these against."], "members": [{"member": "0%", "r²SCAN+rVV10": 168.2, "r²SCAN": 151.3, "PBEsol": 151.1, "LDA": 173.2, "HSE06": 138.3}, {"member": "+3%", "r²SCAN+rVV10": 127.8, "r²SCAN": 114.4, "PBEsol": 114.0, "LDA": 131.9, "HSE06": 104.4}], "agreement": {"margin": 2.0, "all methods": {"on_each_member's_sign": {"agree": 2, "disagree": 0}, "on_each_pair's_order": {"agree": 1, "disagree": 0}}, "r²SCAN against r²SCAN+rVV10": {"on_each_member's_sign": {"agree": 2, "disagree": 0}, "on_each_pair's_order": {"agree": 1, "disagree": 0}, "mean_difference": -15.1, "mean_absolute_difference_as_percent_of_the_mean_size": 10.2, "mean_absolute_difference_in_changes_between_members_as_percent_of_their_mean_size": 8.7}, "PBEsol against r²SCAN+rVV10": {"on_each_member's_sign": {"agree": 2, "disagree": 0}, "on_each_pair's_order": {"agree": 1, "disagree": 0}, "mean_difference": -15.4, "mean_absolute_difference_as_percent_of_the_mean_size": 10.4, "mean_absolute_difference_in_changes_between_members_as_percent_of_their_mean_size": 8.2}, "LDA against r²SCAN+rVV10": {"on_each_member's_sign": {"agree": 2, "disagree": 0}, "on_each_pair's_order": {"agree": 1, "disagree": 0}, "mean_difference": 4.55, "mean_absolute_difference_as_percent_of_the_mean_size": 3.1, "mean_absolute_difference_in_changes_between_members_as_percent_of_their_mean_size": 2.2}, "HSE06 against r²SCAN+rVV10": {"on_each_member's_sign": {"agree": 2, "disagree": 0}, "on_each_pair's_order": {"agree": 1, "disagree": 0}, "mean_difference": -26.6, "mean_absolute_difference_as_percent_of_the_mean_size": 18.0, "mean_absolute_difference_in_changes_between_members_as_percent_of_their_mean_size": 16.1}}}, {"quantity": "the barrier to one step of the whole wall, in mJ/m²", "methods_and_checks": ["Plane-wave PAW DFT at 0 K in the DFT code. r²SCAN+rVV10, r²SCAN and PBEsol each have their own structures, and the LDA and HSE06 are single points on the first's, scaled to their own lattices. These barriers are for a periodic cell, and none has been checked against a measurement. In AlN eight defects' effects on one changed by 100% of their mean size, on average, in a cell of twice the area."], "members": [{"member": "0%", "r²SCAN+rVV10": 59.9, "r²SCAN": 59.1, "PBEsol": 61.8, "LDA": 66.4, "HSE06": 57.4}, {"member": "+3%", "r²SCAN+rVV10": 51.3, "r²SCAN": 51.3, "PBEsol": 52.5, "LDA": 56.1, "HSE06": 50.0}], "agreement": {"margin": 2.0, "all methods": {"on_each_member's_sign": {"agree": 2, "disagree": 0}, "on_each_pair's_order": {"agree": 1, "disagree": 0}}, "r²SCAN against r²SCAN+rVV10": {"on_each_member's_sign": {"agree": 2, "disagree": 0}, "on_each_pair's_order": {"agree": 1, "disagree": 0}, "mean_difference": -0.4, "mean_absolute_difference_as_percent_of_the_mean_size": 0.7, "mean_absolute_difference_in_changes_between_members_as_percent_of_their_mean_size": 9.3}, "PBEsol against r²SCAN+rVV10": {"on_each_member's_sign": {"agree": 2, "disagree": 0}, "on_each_pair's_order": {"agree": 1, "disagree": 0}, "mean_difference": 1.55, "mean_absolute_difference_as_percent_of_the_mean_size": 2.8, "mean_absolute_difference_in_changes_between_members_as_percent_of_their_mean_size": 8.1}, "LDA against r²SCAN+rVV10": {"on_each_member's_sign": {"agree": 2, "disagree": 0}, "on_each_pair's_order": {"agree": 1, "disagree": 0}, "mean_difference": 5.65, "mean_absolute_difference_as_percent_of_the_mean_size": 10.2, "mean_absolute_difference_in_changes_between_members_as_percent_of_their_mean_size": 19.8}, "HSE06 against r²SCAN+rVV10": {"on_each_member's_sign": {"agree": 2, "disagree": 0}, "on_each_pair's_order": {"agree": 1, "disagree": 0}, "mean_difference": -1.9, "mean_absolute_difference_as_percent_of_the_mean_size": 3.4, "mean_absolute_difference_in_changes_between_members_as_percent_of_their_mean_size": 14.0}}}]}